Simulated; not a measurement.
{"formula": "Ba3Al4O9", "space_group": "P-1", "property": "dielectric response", "method": {"name": "r²SCAN perturbation theory, at 0 K", "program": "dft", "known_error": "In our tests against measurements, in r²SCAN, electronic permittivities of main-group and closed-shell compounds were typically 4% too high (65 crystals), and static ones under 20 were 4% off (85, mostly measured at room temperature)."}, "notes": ["The indices and the reflectance, at normal incidence, hold well below the gap and above the vibrations, and the polarisability is by Clausius and Mossotti's relation. A single permittivity is a mean over directions, and the single index and the reflectance follow from the mean electronic permittivity. The principal indices are listed lowest first, and the birefringence is their spread.", "Tensors have x along a and y in the plane of a and b, and a Born tensor is that of the atom at its site's listed position, with a row for each direction of the field. An element's sites are numbered in the structure's order.", "The listed frequencies are harmonic, at Γ and transverse, with each degenerate set given once. Stability away from Γ wasn't calculated.", "The remaining notes are on the crystal's structure and ground state.", "The gap in r²SCAN is typically 20 to 30% too narrow, by our tests."], "values": {"static_permittivity": 9.21, "electronic_permittivity": 2.96, "ionic_permittivity": 6.24, "refractive_index": 1.72, "principal_refractive_indices": [1.713, 1.72, 1.731], "birefringence": 0.018, "reflectance_below_the_gap": 0.07, "electronic_polarisability_Å3_per_formula_unit": 24.0, "static_permittivity_tensor": [[8.91, 0.38, 0.27], [0.38, 9.45, 0.57], [0.27, 0.57, 9.27]], "electronic_permittivity_tensor": [[2.97, 0.01, -0.03], [0.01, 2.96, -0.01], [-0.03, -0.01, 2.96]], "born_charges_e": [{"site": "Ba1", "mean": 2.62, "tensor": [[2.81, -0.07, -0.14], [-0.06, 2.74, 0.02], [-0.08, 0.01, 2.29]]}, {"site": "Ba2", "mean": 2.59, "tensor": [[2.59, -0.02, -0.04], [-0.01, 2.71, 0.01], [0, 0.01, 2.48]]}, {"site": "Ba3", "mean": 2.6, "tensor": [[2.64, 0.19, -0.09], [0.18, 2.23, -0.08], [-0.1, -0.09, 2.95]]}, {"site": "Al1", "mean": 2.46, "tensor": [[2.49, -0.05, 0.1], [-0.05, 2.3, -0.02], [0.04, 0.01, 2.57]]}, {"site": "Al2", "mean": 2.49, "tensor": [[2.41, 0.02, 0.03], [-0.07, 2.66, 0.01], [0.06, 0.02, 2.41]]}, {"site": "Al3", "mean": 2.56, "tensor": [[2.5, 0.02, 0.03], [0.03, 2.65, -0.23], [-0.04, -0.21, 2.53]]}, {"site": "Al4", "mean": 2.41, "tensor": [[2.34, 0.01, -0.08], [0.01, 2.37, 0.08], [-0.1, 0.06, 2.53]]}, {"site": "O1", "mean": -2.1, "tensor": [[-2.3, 0.09, 0.31], [0.09, -1.86, 0.08], [0.33, 0.08, -2.15]]}, {"site": "O2", "mean": -1.91, "tensor": [[-1.64, 0.32, -0.14], [0.31, -1.74, 0.04], [-0.17, 0.08, -2.34]]}, {"site": "O3", "mean": -1.89, "tensor": [[-2.14, 0.08, 0.18], [0.09, -2.09, 0.13], [0.14, 0.09, -1.44]]}, {"site": "O4", "mean": -1.9, "tensor": [[-1.95, -0.11, 0.07], [-0.09, -2.09, 0.2], [0.08, 0.24, -1.67]]}, {"site": "O5", "mean": -1.94, "tensor": [[-1.82, -0.22, -0.18], [-0.23, -1.88, -0.14], [-0.2, -0.16, -2.12]]}, {"site": "O6", "mean": -2.12, "tensor": [[-2.09, -0.14, 0.12], [-0.13, -2.19, -0.01], [0.14, -0.01, -2.09]]}, {"site": "O7", "mean": -1.95, "tensor": [[-1.92, 0.11, 0.07], [0.15, -2.23, -0.15], [0.09, -0.15, -1.72]]}, {"site": "O8", "mean": -1.97, "tensor": [[-1.97, -0.07, -0.25], [-0.07, -1.69, 0.02], [-0.19, 0, -2.26]]}, {"site": "O9", "mean": -1.94, "tensor": [[-1.94, -0.16, -0.01], [-0.16, -1.91, 0.02], [0.02, 0.04, -1.99]]}], "infrared_active_frequencies_cm-1": [65, 78, 80, 88, 94, 116, 120, 132, 143, 176, 181, 203, 208, 226, 238, 249, 283, 283, 302, 311, 319, 346, 355, 371, 382, 404, 414, 426, 458, 534, 541, 568, 593, 604, 628, 666, 697, 753, 765, 775, 792, 814, 829, 852, 869], "permittivity_that_each_adds": [0.18, 0.32, 0.24, 0.3, 0.29, 0.03, 0.84, 0.14, 1.0, 0.53, 0.04, 0.24, 0.05, 0.05, 0.23, 0.02, 0.04, 0.03, 0.04, 0.03, 0.09, 0.07, 0.11, 0.17, 0.09, 0.04, 0.05, 0.13, 0.01, 0.02, 0.07, 0.06, 0.03, 0.04, 0.06, 0.06, 0.05, 0.03, 0.14, 0.07, 0.08, 0.07, 0.04, 0.01, 0.0], "other_optical_frequencies_cm-1": [55, 60, 66, 81, 84, 96, 99, 106, 117, 127, 132, 148, 178, 188, 205, 213, 227, 230, 235, 251, 265, 299, 307, 317, 326, 348, 373, 389, 400, 434, 448, 482, 525, 534, 578, 619, 632, 646, 674, 695, 748, 761, 767, 793, 795, 820, 849, 855], "highest_polar_longitudinal_frequency_cm-1": 890}, "structure": {"cell": {"a": 6.934, "b": 8.154, "c": 9.764, "alpha": 85.05, "beta": 73.61, "gamma": 73.7}, "sites": [["Ba", "2i", 0.0485, 0.0545, 0.1945], ["Ba", "2i", 0.1764, 0.5607, 0.1523], ["Ba", "2i", 0.3032, 0.2176, 0.4627], ["Al", "2i", 0.2607, 0.7221, 0.433], ["Al", "2i", 0.3338, 0.5581, 0.7323], ["Al", "2i", 0.414, 0.1848, 0.8057], ["Al", "2i", 0.4339, 0.8225, 0.9112], ["O", "2i", 0.0386, 0.7902, 0.371], ["O", "2i", 0.2044, 0.6995, 0.6196], ["O", "2i", 0.2317, 0.382, 0.7913], ["O", "2i", 0.2809, 0.0292, 0.8796], ["O", "2i", 0.2953, 0.6813, 0.8825], ["O", "2i", 0.3101, 0.2308, 0.1939], ["O", "2i", 0.3985, 0.5183, 0.3546], ["O", "2i", 0.4162, 0.7982, 0.0947], ["O", "2i", 0.4236, 0.8656, 0.3731]], "relaxed_in": "r²SCAN", "starting_structure": "a guess, made by putting other elements into another crystal's structure, and relaxing or resizing it with learned potentials"}, "ground_state": {"method": "r²SCAN", "program": "dft", "energy_above_hull_meV_per_atom": 0, "magnetic_order": "none"}, "notes_on_the_results": {"notes": ["Of the 6.24 that the ions add to the mean permittivity, 1.00 comes from the vibration at 143 cm⁻¹ (kinetic energy 40% O, 40% Ba and 20% Al), 0.84 from that at 120 cm⁻¹ (50% Ba, 31% O and 19% Al) and 0.53 from that at 176 cm⁻¹ (55% O, 25% Ba and 20% Al). The lowest vibration that adds 0.1 or more is at 65 cm⁻¹ (92% Ba), and adds 0.18. The polar vibrations' mean frequency, weighted by what each adds and taken over inverse squares, is 132 cm⁻¹.", "The lowest optical vibration's kinetic energy is 70% Ba and 21% O, and the highest one's 73% O and 26% Al.", "The structure's symmetry forbids piezoelectricity."]}, "run_times": {"this_property": ["r²SCAN DFPT Γ-point phonons, permittivity and Born charges with their ground state (32 atoms, 24 k-points, further k-points of its own for the field's response): 89 s on 16 vCPUs (AMD EPYC)."]}}